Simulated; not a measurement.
{"material": "amorphous Si₆₄Mg₂₆Sc₁₀ oxynitride with 14% N", "family": "silicate, aluminate and oxynitride glasses", "design": {"Al": 0, "Mg": 26, "Sr": 0, "La": 0, "Y": 0, "Sc": 10, "Ta": 0, "Ti": 0, "nitrogen": 14}, "nominal_atomic_percent": {"Si": 24.81, "Mg": 10.08, "Sc": 3.88, "O": 52.66, "N": 8.57}, "method": "One small cell of this glass, which a learned potential quenched from the melt. r²SCAN in the DFT code relaxed the atoms without spin, in a cell whose volume the potential had set, and HSE06 was run on the result. A gap lies between a cell's highest filled and lowest empty levels at Γ, so tail and defect states count. The formation energy is from the elements' crystals and O₂ and N₂ molecules, with no correction. The quench is many orders of magnitude faster than any real melt's, and the glass has no hydrogen or pores, so a deposited film may be denser or lighter. This composition may crystallise, unmix or lose nitrogen when it is really melted.", "check_against_measurements": "None of these values has been checked against measurements.", "atoms_in_the_cell": {"Mg": 8, "N": 7, "O": 42, "Sc": 3, "Si": 20}, "shows_crystalline_order": false, "formation_energy_ev_per_atom": -2.695, "r2scan_gap_ev": 3.731, "hse06_gap_ev": 4.782, "relaxation": {"converged": true, "steps": 8, "energy_change_ev": -0.118, "largest_force_left_ev_per_angstrom": 0.035}, "structure_from_the_learned_potential": {"cubic_cell_side_angstrom": 10.105, "positions_angstrom": {"Mg": [[5.933, 0.222, 2.175], [6.098, 8.255, 8.555], [4.645, 0.754, 9.545], [3.469, 6.051, 9.502], [8.479, 10.04, 3.594], [0.579, 1.66, 8.598], [9.337, 1.116, 6.112], [4.162, 2.51, 2.917]], "N": [[3.229, 0.104, 8.132], [7.749, 4.235, 3.506], [2.083, 5.989, 3.362], [2.097, 8.494, 0.029], [2.662, 8.843, 2.892], [9.334, 7.412, 7.014], [4.047, 4.289, 2.035]], "O": [[1.861, 5.264, 0.632], [4.746, 4.587, 9.477], [5.551, 6.758, 3.933], [4.538, 0.652, 3.417], [1.244, 1.481, 6.801], [2.882, 10.094, 5.383], [9.448, 9.789, 1.827], [10.033, 1.041, 4.287], [6.478, 0.087, 8.963], [7.977, 7.045, 4.67], [5.516, 3.027, 4.658], [8.145, 2.67, 5.463], [6.979, 8.873, 2.958], [4.577, 9.425, 0.9], [0.564, 3.253, 9.578], [6.711, 4.259, 0.896], [9.454, 8.191, 9.717], [6.586, 7.882, 6.657], [10.008, 5.726, 8.995], [7.186, 1.469, 3.218], [0.545, 7.713, 1.975], [0.574, 0.443, 0.042], [7.517, 6.463, 2.088], [3.181, 4.117, 4.986], [4.982, 2.162, 0.861], [5.004, 4.655, 6.765], [6.756, 2.694, 8.545], [4.161, 7.648, 8.605], [7.423, 6.644, 8.923], [0.99, 5.617, 5.849], [3.86, 2.181, 6.607], [7.518, 5.097, 6.586], [0.747, 3.653, 4.21], [1.887, 7.793, 7.361], [8.167, 1.521, 0.36], [3.703, 6.859, 1.317], [8.39, 9.562, 5.524], [0.845, 7.916, 4.795], [9.321, 4.791, 1.25], [8.856, 1.145, 7.992], [2.293, 1.61, 3.335], [0.072, 2.282, 2.02]], "Sc": [[6.56, 4.613, 8.388], [6.016, 6.155, 5.727], [8.835, 4.594, 5.25]], "Si": [[9.567, 1.124, 1.053], [0.787, 7.254, 6.303], [3.316, 8.492, 1.275], [7.839, 4.869, 1.94], [1.474, 7.639, 3.298], [3.083, 0.142, 3.796], [0.43, 8.811, 0.679], [7.554, 1.335, 8.916], [0.733, 2.133, 3.492], [0.358, 4.689, 0.086], [1.814, 4.868, 4.611], [6.935, 7.324, 3.31], [8.088, 8.09, 6.018], [9.013, 6.989, 8.713], [2.772, 0.931, 6.736], [5.099, 3.81, 0.787], [2.807, 8.622, 8.511], [2.938, 5.506, 1.939], [7.143, 2.766, 4.152], [4.423, 3.465, 5.838]]}}, "structure_relaxed_by_dft": {"cubic_cell_side_angstrom": 10.105, "positions_angstrom": {"Mg": [[5.921, 0.215, 2.178], [6.114, 8.271, 8.565], [4.64, 0.767, 9.546], [3.484, 6.052, 9.511], [8.46, 10.044, 3.588], [0.621, 1.642, 8.591], [9.342, 1.082, 6.118], [4.136, 2.496, 2.901]], "N": [[3.178, 0.116, 8.153], [7.764, 4.209, 3.528], [2.063, 5.998, 3.367], [2.077, 8.476, 0.035], [2.644, 8.853, 2.887], [9.327, 7.451, 7.026], [4.027, 4.286, 2.031]], "O": [[1.862, 5.284, 0.637], [4.779, 4.596, 9.486], [5.578, 6.73, 3.912], [4.528, 0.653, 3.411], [1.25, 1.503, 6.77], [2.873, 10.059, 5.39], [9.47, 9.803, 1.841], [10.0, 1.056, 4.283], [6.475, 0.119, 8.967], [7.971, 7.049, 4.664], [5.493, 3.037, 4.624], [8.105, 2.643, 5.484], [6.983, 8.863, 2.928], [4.558, 9.43, 0.899], [0.591, 3.284, 9.522], [6.711, 4.225, 0.954], [9.434, 8.226, 9.71], [6.59, 7.882, 6.661], [10.008, 5.754, 9.013], [7.165, 1.464, 3.211], [0.513, 7.699, 1.981], [0.588, 0.442, 0.043], [7.549, 6.454, 2.074], [3.161, 4.133, 5.016], [4.975, 2.172, 0.859], [5.017, 4.656, 6.74], [6.843, 2.716, 8.532], [4.152, 7.665, 8.621], [7.427, 6.646, 8.929], [0.945, 5.619, 5.837], [3.87, 2.163, 6.577], [7.549, 5.108, 6.59], [0.731, 3.657, 4.209], [1.887, 7.77, 7.364], [8.2, 1.527, 0.357], [3.709, 6.868, 1.339], [8.375, 9.558, 5.503], [0.846, 7.943, 4.805], [9.317, 4.756, 1.237], [8.889, 1.094, 7.998], [2.293, 1.617, 3.38], [0.113, 2.277, 2.011]], "Sc": [[6.586, 4.6, 8.358], [6.048, 6.154, 5.703], [8.84, 4.523, 5.274]], "Si": [[9.594, 1.129, 1.05], [0.766, 7.266, 6.309], [3.3, 8.499, 1.276], [7.851, 4.858, 1.956], [1.45, 7.652, 3.298], [3.085, 0.137, 3.805], [0.405, 8.836, 0.682], [7.594, 1.328, 8.918], [0.73, 2.124, 3.499], [0.364, 4.691, 0.081], [1.797, 4.871, 4.613], [6.947, 7.32, 3.289], [8.078, 8.092, 6.004], [9.007, 7.006, 8.722], [2.765, 0.921, 6.726], [5.104, 3.815, 0.798], [2.789, 8.626, 8.527], [2.933, 5.517, 1.948], [7.13, 2.75, 4.159], [4.427, 3.462, 5.823]]}}, "run_times": ["a learned potential's quench at 7 K/ps in LAMMPS, 4 melts to a run, 4 runs (400 to 402 atoms): 4,708 to 4,793 s each on 4 vCPUs (AMD EPYC).", "a learned potential's quench of 6 small cells in LAMMPS (80 atoms): 289 s on 4 vCPUs (AMD EPYC).", "r²SCAN relaxation, 6 runs (80 atoms): 16 to 128 s each on 16 vCPUs (AMD EPYC).", "r²SCAN single point, 6 runs (80 atoms): 7 to 19 s each on 16 vCPUs (AMD EPYC).", "HSE06 single point, 6 runs (80 atoms): 12 to 20 s each on 16 vCPUs (AMD EPYC)."]}